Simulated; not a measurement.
{"property": "local vibrational modes of a defect", "host": "silicon", "formula": "Si", "defect": "B on a site of Si paired with Bi on a site of Si", "symbol": "B_Si–Bi_Si", "charge": "0", "space_group_of_the_host": "Fd-3m", "series": ["Local modes of B on a site of Si paired with another defect, in silicon", "Local modes of B_Si–Bi_Si in silicon, by charge", "Local modes of B_Si–Bi_Si(0) across hosts"], "method": "Every value is calculated by DFT, and not measured, in the plane-wave PAW program VASP 6.6.1, and is in the meta-GGA r²SCAN unless it's under another method's name. The cell has 216 sites, on the lattice of r²SCAN in our DFT code, with one mean-value k-point, a cutoff of 500 eV and the PAW files B_GW, Bi_d_GW and Si. Each run began with a rough one in PBEsol. The form and spin that it starts from were the lowest at this charge in HSE06, in a search of many sites, shapes and spins in our DFT code, on an earlier build, in which this charge is stable for some Fermi levels. That leaves out states whose carrier spreads into the host's bands. Such a search misses a lower form in about 4% of cases. r²SCAN relaxed that start, and moved the light atom (B#1) by ±0.02 Å along three axes. The other force constants began as the perfect supercell's in r²SCAN, with guessed springs for new bonds. Those that a local mode needs were then calculated, by further moves along it, until at least 95% of it lay along calculated moves. That analysis is by our own code. To compare methods, r²SCAN, the screened hybrid HSE06 and the GGAs PBEsol and RPBE were each set to relax the defect in a cell of 64 sites with one k-point, and to move it there along the highest of those modes, up to three (only the highest of a degenerate set), allowing for a small change in their shape. All keep that one lattice. Each method's own would change its values. There is no dispersion term, spin–orbit coupling, temperature or zero-point expansion of the lattice.", "lab_check": "For modes of heavier atoms, r²SCAN passed a check against 45 measured lines in semiconductors, with none in an oxide. It found no mode for one. Its harmonic values of the rest were 2.0% off on average and 9% at worst, and its changes between defects in one host were 8% off, with the right sign in 269 of the 270 that were over 3%. HSE06 was about 2% off, and PBEsol and RPBE 3 to 4% too low. Over both H and heavier atoms, 45 isotope shifts were 4.6% off. Most of the measured lines were read in abstracts, reviews and tables, and no mode in a gap of the host's bands was among them.", "known_error": "In four defects in silicon, a 2×2×2 k-mesh changed the local modes in this cell by at most 1.3%. But it changed the two of H beside Pt by 6% and 25%, and H beside Ag didn't converge on it, so a defect with a deep level and a soft bond can be much further off. Harder PAW files at 950 eV changed 115 defects' modes by 0.5% on average and 7% at most. Moving every atom changed three defects' by at most 0.2%. A mode near a band's edge can count as local in one cell and not in another, and one can be missed if it's weakly localised, above all in a gap, or if it lies mostly on a displaced neighbour. Under 1,000 cm⁻¹ HSE06's values, which come from its forces, are now and then rough. ", "definitions": "A local mode here lies outside the perfect crystal's phonon bands (over 1% above their top, or in a gap and 2.5% clear of them), and has at least 30% of its kinetic energy on the light atoms and their neighbours. The defect's other atoms may have modes of their own, which are given apart, and only where they were calculated and lie over 2% above the bands. The point group is that of the atoms within about 3 Å of the defect, to 0.05 Å. Modes that it makes degenerate are given as one, at their mean, since the cell's shape and its k-points can split them, and can lower the point group too. Wavenumbers are harmonic unless they're called anharmonic, and are for each element's commonest isotope. Whether a mode shows in infrared absorption or Raman scattering isn't calculated. A light atom's force constants and own wavenumbers are with every other atom held, along its three principal axes, and aren't lines of a spectrum. Its quartiles are those of the wavenumbers among which its kinetic energy along that axis is shared once all atoms move. Inside the host's bands these are rough, since they rest mostly on the perfect crystal's force constants, and are no sharp lines. A small v is a vacancy.", "structure_in_r²SCAN": {"shape": "One Bi lies on a 4-fold site of Si, with 1 B at 2.41 Å and 3 Si at 2.64 Å. One B lies on a 4-fold site of Si, with 3 Si at 2.07 Å and 1 Bi at 2.41 Å. Those two atoms are 2.41 Å apart.", "point_group": "C3v", "atoms_Å": {"B#1": "0.000 0.000 0.000", "Si#2": "1.095 -1.364 -1.100", "Si#3": "-1.363 1.096 -1.100", "Si#4": "1.099 1.099 1.362", "Bi#5": "-1.389 -1.389 1.389"}, "largest_force_left_eV/Å": 0.009}, "electrons_in_r²SCAN": {"net_spin_μB": 0, "least_gap_within_one_spin_at_the_k_point_eV": 1.06, "energies_of_other_net_spins_above_it_unrelaxed_with_64_sites_and_one_k_point_eV": {"2 μB": 1.2}}, "top_of_the_host's_phonon_bands_in_r²SCAN": "519 cm⁻¹, from the force constants of a perfect cell of 216 sites.", "local_modes": [{"r²SCAN_wavenumber_cm⁻¹": 651, "degeneracy": 2, "split_in_this_cell_into_cm⁻¹": [651, 651], "lies": "25% above the host's phonon bands", "shares_of_its_kinetic_energy": {"B#1": 0.79, "Si#2": 0.07, "Si#3": 0.07, "Si#4": 0.07}, "isotopes_in_r²SCAN": [{"change": "¹⁰B in place of ¹¹B at B#1", "wavenumber_cm⁻¹": 676, "shift_cm⁻¹": 25.3}], "by_method_with_64_sites_and_one_k_point_cm⁻¹": {"r²SCAN": 654, "HSE06": 667, "PBEsol": 652, "RPBE": 661}, "methods'_range_as_%_of_their_mean": 2.2}], "light_atoms_in_r²SCAN": [{"atom": "B#1", "neighbours_Å": {"Si#2": 2.066, "Si#3": 2.066, "Si#4": 2.067, "Bi#5": 2.406}, "principal_axes": [{"axis": "0.50 0.32 0.81", "force_constant_eV/Å²": 14.3, "own_wavenumber_cm⁻¹": 595, "quartiles_cm⁻¹": [650, 650, 650]}, {"axis": "0.65 -0.75 -0.10", "force_constant_eV/Å²": 14.3, "own_wavenumber_cm⁻¹": 594, "quartiles_cm⁻¹": [650, 650, 650]}, {"axis": "0.58 0.58 -0.58", "force_constant_eV/Å²": 8.91, "own_wavenumber_cm⁻¹": 469, "quartiles_cm⁻¹": [460, 510, 510]}]}], "bonds_by_method_with_64_sites_and_one_k_point_Å": {"mean from B#1 to Si#2, Si#3 and Si#4": {"r²SCAN": 2.067, "HSE06": 2.066, "PBEsol": 2.058, "RPBE": 2.062}}, "host_crystal": {"primitive_cell_Å": ["0.0000 2.7221 -2.7221", "-2.7221 -2.7221 0.0000", "0.0000 2.7221 2.7221"], "supercell_matrices": {"216 sites": [[-3, -6, -3], [-3, 0, 3], [-3, 0, -3]], "64 sites": [[-2, -4, -2], [-2, 0, 2], [-2, 0, -2]]}}, "run_times": ["r²SCAN relaxation, force constants and local modes, in VASP, in the main cell (216 atoms): 2,846 s on 32 vCPUs (AMD EPYC).", "r²SCAN relaxation and displacements, in VASP, in the small cell (64 atoms): 233 s on 16 vCPUs (AMD EPYC).", "HSE06 relaxation and displacements, in VASP, in the small cell (64 atoms): 635 s on 16 vCPUs (AMD EPYC).", "PBEsol relaxation and displacements, in VASP, in the small cell (64 atoms): 77 s on 16 vCPUs (Intel Xeon).", "RPBE relaxation and displacements, in VASP, in the small cell (64 atoms): 88 s on 16 vCPUs (AMD EPYC).", "r²SCAN single point at another spin, in VASP, in the small cell (64 atoms): 77 s on 16 vCPUs (AMD EPYC)."]}